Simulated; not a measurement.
{"material": "Cmce LaOS(111) on I-42d CuInTe₂(001)", "family": "junctions of semiconductors and insulators", "design": {"substrate": "CuInTe2", "film": "LaOS", "fit": 1}, "method": "One abrupt interface between two stoichiometric slabs in vacuum, at 0 K, with the film strained to the substrate. Indices are on the axes of each space group's standard setting. Each crystal was relaxed beforehand in r²SCAN+rVV10 in VASP. The learned potential PET-MAD ranked its faces and endings, and with D3 chose the arrangement, and but for magnetic metals and some other magnets set the film's thinning and inner displacements and each slab's far face, which DFT holds as they are. r²SCAN+rVV10 in our DFT code (PAW, 480 eV, dipole correction) relaxed up to 6 Å on each side of the interface, and the same atoms of each slab alone, for up to three pairs of endings. The values are those of the pair with the highest work of separation less the cost of its two cuts, which is the potential's less what the bare slabs gain in DFT. Band edges are those of the unstrained bulk crystals in HSE06, plus any spin–orbit shift from r²SCAN in VASP, lined up by the atoms' potentials in each slab's middle, and followed to the interface along any field there.", "check_against_measurements": {"summary": "The valence offsets were compared with published measurements on 103 pairs, whatever face was measured, and the conduction offsets on 40, many of them derived from measured gaps. They were 0.91 and 0.93 eV off (root mean square). Half of the valence offsets were within 0.38 eV, but 19 missed by over 1 eV, and the worst by 3.9 eV. Sorted afterwards, those with a face that is said to be made neutral by a partly filled plane, or with a warning of a field, did no better than predicting no change, and those with a gap of over 6 eV were about 1.2 eV off. The work and the dipole are unchecked. About a fifth of the library was added after this comparison: most of its magnets, ordered alloys and semimetals, every crystal of over 24 atoms, and those with Pr, Nd or a noble gas.", "properties": {"valence offset": {"bar": "missed, with a mean error in a change of 0.92 eV, against a bar of 0.35 and 1.76 for predicting no change", "least_change_taken_as_resolved": "0.95 eV"}, "conduction offset": {"bar": "missed, with a mean error in a change of 0.70 eV, against a bar of 0.35 and 1.42 for predicting no change", "least_change_taken_as_resolved": "0.95 eV"}}}, "known_limit": "Our DFT code often warns that a k-mesh, which is shifted off Γ, lacks the crystal's symmetry. For 107 bulk crystals with that warning, the HSE06 gaps were within 0.1 eV of VASP's. Its effect on the slabs is untested.", "warnings": ["Nothing tests how far the two crystals would react in time, or whether this interface could be grown. Other faces, endings or oxygen contents can give very different values."], "caution": "Some of these results are doubtful; see the notes after them.", "substrate": {"formula": "CuInTe2", "space_group": "I-42d", "lattice_lengths_A": [6.209, 6.209, 12.407], "face": "(001)", "cells_in_the_ending": 1, "outer_planes_before_relaxing": "Te, CuIn at 1.6 Å (the cut goes through a plane of Te₂, and leaves it partly filled, with Te)", "on_the_relaxed_bare_face": "each element's outermost atom lies at a depth of 0.0 Å for Te, 2.0 Å for Cu and 2.1 Å for In", "hse06_gap_eV": 0.83, "r2scan_rvv10_gap_without_spin_orbit_coupling_eV": 0.46, "spin_orbit_coupling_included": true, "bare_ionisation_energy_eV": 5.66, "bare_electron_affinity_eV": 4.83}, "film": {"formula": "LaOS", "space_group": "Cmce", "lattice_lengths_A": [13.189, 5.927, 5.923], "face": "(111)", "cells_in_the_ending": 1, "outer_planes_before_relaxing": "La₂, O₂S at 0.4 Å, S₂ at 1.4 Å, O₂S at 2.4 Å", "on_the_relaxed_bare_face": "each element's outermost atom lies at a depth of 0.0 Å for S, 0.5 Å for La and 0.7 Å for O", "note": "The lattice lengths are the unstrained crystal's, and the bare levels the strained film's.", "hse06_gap_eV": 2.51, "r2scan_rvv10_gap_without_spin_orbit_coupling_eV": 1.82, "spin_orbit_coupling_included": true, "bare_ionisation_energy_eV": 3.58, "bare_electron_affinity_eV": 1.07}, "fit": "2 cells of LaOS(111) on 3 of CuInTe₂(001), with [01-1] along [110], in 115.6 Å² and 216 atoms; the film is strained by +4.8% and −4.8% in the plane and +0.5% along its normal", "values": {"valence_offset_eV": 0.22, "conduction_offset_eV": 1.9, "work_of_separation_J_per_m2": 0.39, "shortest_distance_across_A": 2.57, "interface_dipole_eV": -1.85, "alignment": "staggered (type II), with the lower conduction edge in CuInTe₂ and the higher valence edge in LaOS"}, "standard_errors": {}, "definitions": {"valence_offset_eV": "The film's valence edge less the substrate's.", "conduction_offset_eV": "The film's conduction edge less the substrate's.", "work_of_separation_J_per_m2": "The energy to part the interface into two relaxed slabs, with the film still strained.", "shortest_distance_across_A": "The shortest distance between an atom of the substrate and one of the film.", "interface_dipole_eV": "How far joining raises the film's levels against the substrate's, from where a common vacuum level puts them."}, "search": ["the learned potential PET-MAD, with D3's dispersion, relaxed 32 placings, and has a work of separation of 0.39 J/m² for this one", "CuInTe₂ ends, before relaxing and in one cell of its face, in Te, CuIn at 1.6 Å (the cut goes through a plane of Te₂, and leaves it partly filled, with Te)", "LaOS ends, before relaxing and in one cell of its face, in La₂, O₂S at 0.4 Å, S₂ at 1.4 Å, O₂S at 2.4 Å"], "other_endings": [], "bonding": "shortest distance across 2.57 Å (S–In, the film's atom first); contacts within 1.17 times their covalent radii and 0.7 Å of both atoms' shortest: S–In 0.9 per nm² at 2.57 Å, La–Te 3.5 per nm² at 3.27–3.75 Å", "structure": {"cell_A": [[6.209, 6.209, 0.0], [-12.418, 6.209, 0.0], [0.0, 0.0, 60.48]], "symbols": "Te Cu In Te Te Cu In Te Te Cu In Te Te Cu In Te Te Cu In Te Te Cu In Te Te Cu In Te Te Cu In Te Te Cu In Te Te Cu In Te Te Cu In Te Te Cu In Te Te Cu In Te Te Cu In Te Te Cu In Te Te Cu In Te Te Cu In Te Te Cu In Te Te Cu In Te Te Cu In Te Te Cu In Te Te Cu In Te Te Cu In Te Te Cu In Te La La O S O S S O S O La La La La O S O S S O S O La La La La O S O S S O S O La La La La O S O S S O S O La La La La O S O S S O S O La La La La O S O S S O S O La La La La O S O S S O S O La La La La O S O S S O S O La La La La O S O S S O S O La La La La O S O S S O S O La La", "substrate_atoms": 96, "positions_from_the_learned_potential_A": [[-4.54, 10.66, 7.05], [-5.72, 3.67, 9.08], [-9.79, 5.71, 9.17], [-7.68, 4.44, 10.54], [-4.65, 7.95, 10.49], [-3.09, 9.3, 12.06], [-6.2, 6.25, 12.11], [-1.76, 7.76, 13.64], [-4.44, 10.87, 13.64], [-9.31, 6.21, 15.19], [-0.0, 9.31, 15.19], [-4.66, 7.55, 16.74], [-7.76, 4.87, 16.74], [-6.21, 6.21, 18.29], [-3.1, 9.31, 18.29], [-4.87, 10.87, 19.84], [-1.34, 7.76, 19.84], [-0.0, 9.31, 21.39], [-9.31, 6.21, 21.39], [-7.76, 4.44, 22.94], [-4.66, 7.97, 22.94], [-3.1, 9.31, 24.49], [-6.21, 6.21, 24.49], [-1.76, 7.76, 26.04], [-4.44, 10.87, 26.04], [-9.38, 6.24, 27.6], [-6.16, 3.09, 27.55], [-4.83, 7.51, 29.12], [-7.87, 4.68, 29.06], [-6.81, 6.61, 30.36], [-2.58, 8.58, 30.4], [-1.26, 7.76, 32.63], [1.67, 4.45, 7.05], [-5.72, 9.88, 9.08], [2.63, 5.71, 9.17], [-7.68, 10.65, 10.54], [1.56, 1.75, 10.49], [-9.3, 9.3, 12.06], [0.0, 0.04, 12.11], [-7.97, 7.76, 13.64], [1.76, 4.66, 13.64], [3.1, 6.21, 15.19], [-6.21, 9.31, 15.19], [-10.87, 7.55, 16.74], [4.66, 4.87, 16.74], [-6.21, 12.42, 18.29], [-9.31, 9.31, 18.29], [1.34, 4.66, 19.84], [-7.55, 7.76, 19.84], [-6.21, 9.31, 21.39], [3.1, 6.21, 21.39], [-7.76, 10.65, 22.94], [1.55, 1.76, 22.94], [-9.31, 9.31, 24.49], [6.21, 6.21, 24.49], [-7.97, 7.76, 26.04], [1.76, 4.66, 26.04], [3.23, 6.11, 27.66], [-6.32, 9.48, 27.65], [-10.79, 7.67, 29.19], [4.49, 4.71, 29.39], [-0.45, 0.49, 30.3], [2.4, 3.41, 31.67], [-8.55, 7.05, 32.03], [-4.54, 4.45, 7.05], [0.49, 3.67, 9.08], [-3.58, 5.71, 9.17], [-1.47, 4.44, 10.54], [1.56, 7.95, 10.49], [-3.09, 3.09, 12.06], [0.0, 6.25, 12.11], [-1.76, 1.55, 13.64], [-4.44, 4.66, 13.64], [-3.1, 6.21, 15.19], [-0.0, 3.1, 15.19], [1.55, 7.55, 16.74], [-1.55, 4.87, 16.74], [-0.0, 6.21, 18.29], [-3.1, 3.1, 18.29], [-4.87, 4.66, 19.84], [-1.34, 1.55, 19.84], [-0.0, 3.1, 21.39], [-3.1, 6.21, 21.39], [-1.55, 4.44, 22.94], [1.55, 7.97, 22.94], [-3.1, 3.1, 24.49], [-0.0, 6.21, 24.49], [-1.76, 1.55, 26.04], [-4.44, 4.66, 26.04], [-3.15, 6.23, 27.61], [0.1, 3.02, 27.56], [1.54, 7.48, 29.12], [-1.52, 4.87, 29.06], [-0.43, 6.63, 30.57], [-2.47, 2.54, 30.28], [-1.1, 1.71, 32.44], [-3.42, 7.44, 52.91], [-6.35, 4.43, 52.93], [-4.23, 5.28, 52.67], [2.81, 7.54, 53.43], [-1.26, 8.55, 52.73], [0.39, 5.26, 51.83], [-1.09, 3.79, 51.8], [-2.84, 6.98, 50.82], [2.83, 7.55, 51.33], [-5.88, 3.87, 50.77], [-0.55, 7.83, 50.63], [-3.64, 4.71, 50.5], [-7.14, 5.06, 49.15], [-4.0, 8.22, 49.15], [-1.72, 8.96, 48.89], [-0.94, 5.13, 48.88], [-4.84, 5.96, 48.82], [-3.51, 2.97, 47.87], [1.27, 7.64, 47.85], [-6.77, 4.69, 46.89], [-1.32, 5.53, 46.86], [-3.65, 7.87, 46.83], [-4.47, 5.54, 46.53], [-1.37, 8.64, 46.53], [-1.74, 2.82, 45.18], [1.38, 5.92, 45.18], [-5.66, 6.69, 44.88], [-4.89, 2.84, 44.85], [-2.54, 9.87, 44.82], [-1.26, 6.93, 43.86], [-2.69, 5.39, 43.83], [-1.42, 2.44, 42.88], [-5.27, 3.28, 42.84], [1.71, 5.62, 42.82], [-2.22, 9.5, 42.52], [-5.33, 6.39, 42.51], [0.52, 6.78, 41.17], [-2.58, 3.68, 41.17], [-0.31, 4.45, 40.87], [-2.63, 6.8, 40.84], [2.82, 7.63, 40.81], [-5.22, 4.69, 39.85], [-0.43, 9.35, 39.82], [0.86, 6.35, 38.87], [-2.99, 7.17, 38.81], [-2.25, 3.36, 38.81], [3.16, 7.25, 38.52], [0.01, 4.11, 38.5], [-3.45, 4.45, 37.02], [-0.32, 7.57, 37.11], [-4.28, 2.17, 36.88], [-6.62, 4.65, 36.73], [-1.13, 5.29, 36.8], [-2.84, 8.63, 35.93], [-4.28, 7.11, 35.84], [-2.76, 3.74, 34.95], [-6.68, 4.8, 34.64], [0.25, 6.99, 34.96], [-0.67, 4.81, 34.61], [2.4, 7.83, 34.66], [-0.31, 1.23, 52.91], [2.96, 4.43, 52.93], [5.09, 5.28, 52.67], [-6.5, 7.54, 53.43], [1.85, 2.34, 52.73], [-8.92, 5.26, 51.83], [-4.2, 10.0, 51.8], [0.26, 0.77, 50.82], [-6.48, 7.55, 51.33], [3.43, 3.87, 50.77], [-9.86, 7.83, 50.63], [-6.74, 10.92, 50.5], [2.17, 5.06, 49.15], [-0.89, 2.01, 49.15], [1.38, 2.75, 48.89], [-10.26, 5.13, 48.88], [4.47, 5.96, 48.82], [-6.62, 9.18, 47.87], [-8.04, 7.64, 47.85], [2.54, 4.69, 46.89], [-10.63, 5.53, 46.86], [-0.54, 1.66, 46.83], [4.84, 5.54, 46.53], [1.73, 2.43, 46.53], [-4.84, 9.03, 45.18], [-7.94, 5.92, 45.18], [3.65, 6.69, 44.88], [-7.99, 9.05, 44.85], [0.57, 3.67, 44.82], [-10.57, 6.93, 43.86], [-5.79, 11.6, 43.83], [-4.52, 8.65, 42.88], [-8.38, 9.49, 42.84], [-7.6, 5.62, 42.82], [0.89, 3.29, 42.52], [3.98, 6.39, 42.51], [-8.8, 6.78, 41.17], [-5.68, 9.88, 41.17], [-3.41, 10.66, 40.87], [0.47, 0.59, 40.84], [-6.49, 7.63, 40.81], [4.1, 4.69, 39.85], [2.67, 3.14, 39.82], [-8.43, 6.38, 38.92], [0.08, 0.99, 38.83], [-5.31, 9.58, 38.84], [-6.11, 7.27, 38.53], [-3.04, 10.33, 38.53], [-6.46, 10.7, 37.05], [-9.61, 7.64, 37.22], [-7.34, 8.47, 36.97], [2.57, 4.74, 36.35], [-10.4, 5.36, 36.87], [0.22, 2.3, 35.89], [-1.3, 0.85, 35.96], [-5.77, 10.03, 34.97], [2.45, 4.67, 34.2], [-8.97, 7.04, 35.18], [-9.84, 4.99, 34.68], [-6.88, 7.93, 34.72]], "relaxed_positions_A": [[-4.54, 10.66, 7.05], [-5.72, 3.67, 9.08], [-9.79, 5.71, 9.17], [-7.68, 4.44, 10.54], [-4.65, 7.95, 10.49], [-3.09, 9.3, 12.06], [-6.2, 6.25, 12.11], [-1.76, 7.76, 13.64], [-4.44, 10.87, 13.64], [-9.31, 6.21, 15.19], [0.0, 9.31, 15.19], [-4.66, 7.55, 16.74], [-7.76, 4.87, 16.74], [-6.21, 6.21, 18.29], [-3.1, 9.31, 18.29], [-4.87, 10.87, 19.84], [-1.34, 7.76, 19.84], [0.0, 9.31, 21.39], [-9.31, 6.21, 21.39], [-7.76, 4.44, 22.94], [-4.66, 7.97, 22.94], [-3.1, 9.31, 24.49], [-6.21, 6.21, 24.49], [-1.76, 7.76, 26.04], [-4.44, 10.87, 26.04], [-9.39, 6.26, 27.6], [-6.19, 3.1, 27.55], [-4.74, 7.55, 29.14], [-7.87, 4.71, 29.06], [-6.72, 6.61, 30.27], [-2.52, 8.64, 30.52], [-1.2, 7.78, 32.71], [1.67, 4.45, 7.05], [-5.72, 9.88, 9.08], [2.63, 5.71, 9.17], [-7.68, 10.65, 10.54], [1.56, 1.75, 10.49], [-9.3, 9.3, 12.06], [0.0, 0.04, 12.11], [-7.97, 7.76, 13.64], [1.76, 4.66, 13.64], [3.1, 6.21, 15.19], [-6.21, 9.31, 15.19], [-10.87, 7.55, 16.74], [4.66, 4.87, 16.74], [-6.21, 12.42, 18.29], [-9.31, 9.31, 18.29], [1.34, 4.66, 19.84], [-7.55, 7.76, 19.84], [-6.21, 9.31, 21.39], [3.1, 6.21, 21.39], [-7.76, 10.65, 22.94], [1.55, 1.76, 22.94], [-9.31, 9.31, 24.49], [6.21, 6.21, 24.49], [-7.97, 7.76, 26.04], [1.76, 4.66, 26.04], [3.14, 6.17, 27.63], [-6.28, 9.4, 27.64], [-10.84, 7.73, 29.18], [4.55, 4.82, 29.33], [-0.45, 0.57, 30.36], [2.93, 3.23, 31.2], [-8.37, 7.08, 32.04], [-4.54, 4.45, 7.05], [0.49, 3.67, 9.08], [-3.58, 5.71, 9.17], [-1.47, 4.44, 10.54], [1.56, 7.95, 10.49], [-3.09, 3.09, 12.06], [0.0, 6.25, 12.11], [-1.76, 1.55, 13.64], [-4.44, 4.66, 13.64], [-3.1, 6.21, 15.19], [0.0, 3.1, 15.19], [1.55, 7.55, 16.74], [-1.55, 4.87, 16.74], [0.0, 6.21, 18.29], [-3.1, 3.1, 18.29], [-4.87, 4.66, 19.84], [-1.34, 1.55, 19.84], [0.0, 3.1, 21.39], [-3.1, 6.21, 21.39], [-1.55, 4.44, 22.94], [1.55, 7.97, 22.94], [-3.1, 3.1, 24.49], [0.0, 6.21, 24.49], [-1.76, 1.55, 26.04], [-4.44, 4.66, 26.04], [-3.16, 6.24, 27.58], [0.01, 3.11, 27.55], [1.5, 7.49, 29.15], [-1.56, 4.92, 29.09], [-0.44, 6.64, 30.62], [-2.6, 2.65, 30.36], [-1.15, 1.8, 32.44], [-3.37, 7.37, 52.97], [-6.3, 4.37, 52.98], [-4.18, 5.22, 52.72], [2.86, 7.48, 53.48], [-1.21, 8.49, 52.78], [0.44, 5.2, 51.88], [-1.05, 3.73, 51.85], [-2.8, 6.92, 50.87], [2.88, 7.49, 51.38], [-5.84, 3.81, 50.82], [-0.5, 7.77, 50.68], [-3.59, 4.65, 50.56], [-7.1, 5.0, 49.2], [-3.95, 8.16, 49.2], [-1.68, 8.9, 48.94], [-0.9, 5.07, 48.93], [-4.8, 5.9, 48.88], [-3.47, 2.91, 47.93], [1.32, 7.58, 47.9], [-6.73, 4.63, 46.94], [-1.27, 5.46, 46.91], [-3.6, 7.81, 46.89], [-4.42, 5.48, 46.58], [-1.33, 8.58, 46.58], [-1.69, 2.76, 45.24], [1.42, 5.86, 45.24], [-5.62, 6.63, 44.93], [-4.84, 2.78, 44.9], [-2.49, 9.81, 44.88], [-1.22, 6.87, 43.92], [-2.64, 5.33, 43.89], [-1.37, 2.38, 42.93], [-5.23, 3.22, 42.9], [1.76, 5.56, 42.87], [-2.17, 9.44, 42.57], [-5.28, 6.33, 42.57], [0.56, 6.72, 41.22], [-2.53, 3.61, 41.22], [-0.26, 4.39, 40.92], [-2.59, 6.74, 40.89], [2.86, 7.56, 40.86], [-5.17, 4.63, 39.9], [-0.39, 9.29, 39.88], [0.97, 6.24, 38.87], [-2.95, 7.08, 38.86], [-2.21, 3.3, 38.87], [3.22, 7.24, 38.59], [0.03, 4.02, 38.58], [-3.42, 4.43, 37.09], [-0.27, 7.49, 37.17], [-4.24, 2.12, 36.91], [-6.6, 4.69, 36.64], [-1.05, 5.21, 36.85], [-2.77, 8.55, 35.98], [-4.24, 7.07, 35.94], [-2.77, 3.75, 34.99], [-6.6, 4.73, 34.53], [0.28, 6.94, 34.98], [-0.66, 4.75, 34.63], [2.37, 7.91, 34.64], [-0.27, 1.17, 52.97], [3.01, 4.37, 52.98], [5.13, 5.22, 52.72], [-6.46, 7.48, 53.48], [1.89, 2.28, 52.78], [-8.87, 5.2, 51.88], [-4.15, 9.94, 51.85], [0.31, 0.71, 50.87], [-6.43, 7.49, 51.38], [3.47, 3.81, 50.82], [-9.81, 7.77, 50.68], [-6.7, 10.86, 50.56], [2.22, 5.0, 49.2], [-0.85, 1.95, 49.2], [1.43, 2.69, 48.94], [-10.21, 5.07, 48.93], [4.51, 5.9, 48.88], [-6.57, 9.12, 47.93], [-8.0, 7.58, 47.9], [2.58, 4.63, 46.94], [-10.59, 5.46, 46.91], [-0.5, 1.6, 46.89], [4.89, 5.48, 46.58], [1.78, 2.37, 46.58], [-4.8, 8.97, 45.24], [-7.89, 5.86, 45.24], [3.69, 6.63, 44.93], [-7.95, 8.99, 44.9], [0.61, 3.6, 44.88], [-10.53, 6.87, 43.92], [-5.74, 11.54, 43.89], [-4.48, 8.59, 42.93], [-8.33, 9.42, 42.9], [-7.56, 5.56, 42.87], [0.93, 3.23, 42.57], [4.03, 6.33, 42.57], [-8.75, 6.72, 41.22], [-5.64, 9.82, 41.22], [-3.37, 10.59, 40.92], [0.52, 0.53, 40.89], [-6.45, 7.56, 40.86], [4.14, 4.63, 39.9], [2.72, 3.08, 39.88], [-8.38, 6.31, 38.95], [0.13, 0.93, 38.87], [-5.25, 9.51, 38.88], [-6.08, 7.22, 38.58], [-2.97, 10.23, 38.6], [-6.35, 10.66, 37.09], [-9.58, 7.5, 37.26], [-7.36, 8.48, 37.01], [2.53, 4.49, 34.88], [-10.33, 5.25, 36.92], [0.22, 2.18, 35.88], [-1.35, 0.74, 35.93], [-5.68, 9.96, 35.0], [2.03, 4.93, 32.9], [-8.92, 6.93, 35.21], [-9.75, 4.87, 34.73], [-6.82, 7.86, 34.81]], "largest_force_eV_per_A": 0.035}, "notes_on_the_results": {"warnings": ["CuInTe₂'s bare levels, and so the dipole, are those of its partly filled plane, and may be far from a real surface's. So may the line-up, where the crystals hardly bond.", "The joined cell has rearranged, moving an atom of S in LaOS by 2.0 Å, and another search could end elsewhere."]}, "run_times": ["structure search with the learned potential PET-MAD and D3 (216 atoms): 336 s on 16 vCPUs (AMD EPYC).", "r²SCAN+rVV10 potentials and edges of a bulk crystal in our DFT code, 2 runs (8 to 12 atoms): 7 to 8 s each on 16 vCPUs (AMD EPYC).", "HSE06 band edges of a bulk crystal in our DFT code, 2 runs (8 to 12 atoms): 12 to 14 s each on 16 vCPUs (AMD EPYC).", "r²SCAN+rVV10 relaxation of a slab in our DFT code, 4 runs (96 to 216 atoms): 136 to 3,874 s each on 16 vCPUs (AMD EPYC).", "r²SCAN+rVV10 single point of a slab in our DFT code (216 atoms): 839 s on 60 vCPUs (Intel Xeon).", "r²SCAN+rVV10 single point of a slab in our DFT code, 2 runs (96 to 120 atoms): 119 to 263 s each on 16 vCPUs (AMD EPYC)."]}